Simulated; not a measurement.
{"formula": "Ba2ZnSi2S7", "space_group": "C2/c", "property": "phonon spectrum", "method": {"name": "harmonic phonons by finite displacements in r²SCAN+rVV10", "program": "The DFT code for the forces and phonopy 4.13 for the interpolation, with our own scripts for the force constants and sums", "known_error": "In our tests of r²SCAN on insulators without moments, the highest optical frequency at Γ, without any longitudinal shift, was typically 1.3% from the measured one (91 crystals) and the entropy at 298 K 1.2% (62), with nine in ten within about 6 and 4%, but one soft polar mode was 30% too low."}, "notes": ["The force constants are from frozen waves at 6 distinct wavevectors, on a superlattice that is at least 16 Å across.", "The LO–TO splitting is from Born charges and ε∞ found by perturbation theory with r²SCAN.", "The optical frequencies at Γ are without the shift of the longitudinal modes.", "The sums over the modes are given whether or not the crystal survives to each temperature, and leave out anharmonicity and thermal expansion.", "An instability between the calculated wavevectors could be missed, as could a weak one to a uniform strain.", "The Debye temperature is that of a Debye spectrum with the same mean frequency, and can lie far from the usual one, which rests on the sound waves.", "The dispersion's lines are in the reciprocal axes of the conventional cell, and run from Γ up to the wave that doubles the primitive cell. A point with * is interpolated, which is least sure for the lowest branches, and can make a real mode imaginary. At ζ = 0 the longitudinal modes have their shift for that direction.", "Wavevectors q are in the reciprocal axes of the conventional cell. After ≡ comes the shortest equivalent one.", "The remaining notes are on the crystal's structure and ground state.", "The gap in r²SCAN+rVV10 is typically 20 to 30% too narrow, by our tests."], "values": {"has_imaginary_modes": false, "highest_frequency_cm-1": 631, "optical_frequencies_at_gamma_cm-1": [53, 57, 58, 60, 62, 70, 74, 75, 88, 90, 91, 92, 96, 98, 110, 110, 114, 120, 121, 121, 125, 129, 131, 132, 136, 137, 143, 154, 156, 156, 167, 169, 170, 177, 192, 194, 197, 227, 230, 231, 236, 238, 244, 255, 258, 277, 295, 303, 307, 318, 321, 321, 322, 365, 368, 403, 408, 444, 447, 468, 471, 507, 516, 522, 544, 579, 581, 598, 598], "highest_longitudinal_frequency_at_gamma_cm-1": 631, "frequencies_at_zone_boundary_cm-1": {"q = (0, 0, 1/2)": [38, 38, 40, 40, 61, 61, 68, 68, 70, 70, 73, 73, 92, 92, 97, 97, 103, 103, 112, 112, 122, 122, 125, 125, 131, 131, 139, 139, 145, 145, 152, 152, 165, 165, 171, 171, 179, 179, 196, 196, 228, 228, 235, 235, 247, 247, 257, 257, 285, 285, 307, 307, 315, 315, 327, 327, 364, 364, 411, 411, 449, 449, 468, 468, 519, 519, 540, 540, 583, 583, 593, 593], "q = (1, 0, 0) ≡ (0, 1, 0)": [38, 50, 51, 55, 56, 57, 62, 62, 64, 72, 72, 86, 88, 89, 94, 96, 100, 107, 113, 113, 119, 122, 123, 123, 125, 132, 135, 136, 136, 147, 152, 154, 162, 163, 169, 169, 177, 191, 195, 197, 227, 229, 232, 234, 239, 244, 255, 262, 282, 300, 305, 305, 310, 314, 327, 331, 364, 366, 405, 410, 445, 448, 467, 472, 505, 513, 524, 549, 575, 581, 597, 631], "q = (1/2, 1/2, 0)": [43, 46, 47, 49, 60, 61, 64, 67, 72, 74, 75, 79, 88, 90, 96, 97, 103, 105, 116, 117, 118, 120, 125, 125, 127, 130, 132, 137, 144, 149, 155, 156, 161, 163, 167, 170, 181, 181, 194, 197, 227, 227, 234, 236, 241, 244, 258, 258, 284, 293, 305, 306, 311, 320, 324, 330, 363, 364, 411, 412, 447, 451, 466, 469, 519, 519, 528, 534, 580, 582, 602, 608], "q = (1/2, 1/2, 1/2)": [48, 50, 51, 51, 59, 59, 63, 64, 69, 73, 79, 85, 86, 91, 97, 104, 110, 113, 117, 117, 121, 122, 125, 126, 132, 132, 134, 135, 143, 144, 151, 153, 158, 165, 167, 168, 172, 184, 186, 206, 228, 228, 231, 234, 239, 250, 255, 259, 284, 294, 299, 306, 316, 317, 322, 334, 360, 363, 416, 419, 447, 462, 467, 468, 507, 514, 522, 543, 581, 589, 597, 600], "q = (1, 0, 1/2) ≡ (0, 1, 1/2)": [49, 49, 54, 54, 62, 62, 64, 64, 69, 69, 75, 75, 91, 91, 97, 97, 111, 111, 115, 115, 117, 117, 124, 124, 128, 128, 134, 134, 145, 145, 155, 155, 159, 159, 171, 171, 179, 179, 194, 194, 229, 229, 234, 234, 239, 239, 261, 261, 290, 290, 307, 307, 310, 310, 331, 331, 362, 362, 413, 413, 448, 448, 468, 468, 517, 517, 529, 529, 581, 581, 609, 609]}, "dispersion_cm-1": {"(ζ, 0, 0)": {"ζ = 0": [0, 0, 0, 53, 57, 58, 60, 62, 70, 74, 75, 89, 90, 92, 92, 96, 98, 110, 110, 114, 120, 121, 121, 129, 129, 132, 136, 137, 143, 143, 153, 156, 156, 169, 169, 176, 177, 192, 196, 197, 227, 231, 232, 236, 244, 245, 255, 258, 282, 295, 303, 307, 318, 321, 322, 323, 365, 368, 403, 413, 447, 450, 468, 471, 516, 522, 536, 544, 580, 581, 598, 598], "ζ = 1/2*": [38, 40, 51, 59, 59, 63, 64, 67, 70, 73, 73, 77, 90, 92, 94, 97, 102, 109, 113, 117, 119, 121, 125, 126, 127, 130, 134, 139, 144, 148, 152, 156, 161, 161, 168, 169, 181, 181, 194, 197, 227, 227, 234, 234, 240, 248, 256, 261, 287, 289, 305, 306, 313, 316, 327, 329, 363, 364, 411, 412, 449, 451, 465, 469, 518, 519, 527, 540, 579, 583, 595, 610], "ζ = 1": [38, 50, 51, 55, 56, 57, 62, 62, 64, 72, 72, 86, 88, 89, 94, 96, 100, 107, 113, 113, 119, 122, 123, 123, 125, 132, 135, 136, 136, 147, 152, 154, 162, 163, 169, 169, 177, 191, 195, 197, 227, 229, 232, 234, 239, 244, 255, 262, 282, 300, 305, 305, 310, 314, 327, 331, 364, 366, 405, 410, 445, 448, 467, 472, 505, 513, 524, 549, 575, 581, 597, 631]}, "(0, ζ, 0)": {"ζ = 0": [0, 0, 0, 53, 58, 58, 60, 62, 70, 74, 75, 88, 91, 92, 92, 96, 98, 110, 114, 116, 120, 121, 125, 129, 130, 131, 134, 136, 137, 153, 154, 156, 156, 167, 169, 170, 177, 192, 194, 198, 227, 230, 231, 236, 238, 244, 256, 258, 277, 295, 303, 307, 318, 321, 321, 327, 365, 368, 403, 408, 444, 447, 468, 472, 507, 516, 522, 544, 579, 581, 598, 631], "ζ = 1/2*": [21, 29, 51, 53, 57, 60, 60, 62, 71, 72, 79, 81, 82, 89, 91, 95, 100, 110, 114, 118, 119, 121, 123, 127, 127, 130, 133, 138, 139, 151, 154, 154, 159, 166, 168, 169, 177, 192, 195, 196, 227, 230, 232, 235, 239, 243, 255, 260, 279, 297, 305, 307, 313, 317, 325, 330, 364, 367, 404, 409, 444, 448, 467, 472, 506, 514, 523, 546, 578, 580, 597, 631], "ζ = 1": [38, 50, 51, 55, 56, 57, 62, 62, 64, 72, 72, 86, 88, 89, 94, 96, 100, 107, 113, 113, 119, 122, 123, 123, 125, 132, 135, 136, 136, 147, 152, 154, 162, 163, 169, 169, 177, 191, 195, 197, 227, 229, 232, 234, 239, 244, 255, 262, 282, 300, 305, 305, 310, 314, 327, 331, 364, 366, 405, 410, 445, 448, 467, 472, 505, 513, 524, 549, 575, 581, 597, 631]}, "(0, 0, ζ)": {"ζ = 0": [0, 0, 0, 53, 57, 58, 60, 62, 70, 74, 75, 88, 90, 92, 92, 96, 98, 110, 110, 114, 120, 121, 121, 129, 130, 132, 136, 137, 141, 143, 153, 156, 156, 167, 169, 176, 177, 192, 197, 197, 227, 231, 234, 236, 244, 244, 255, 258, 279, 295, 303, 307, 318, 321, 322, 324, 365, 368, 403, 412, 447, 449, 468, 471, 516, 522, 538, 544, 579, 581, 598, 598], "ζ = 1/4*": [20, 21, 41, 50, 52, 60, 62, 65, 70, 72, 73, 83, 89, 90, 92, 99, 102, 108, 111, 113, 122, 123, 124, 127, 129, 130, 134, 140, 142, 147, 150, 155, 161, 166, 169, 175, 176, 188, 197, 197, 227, 230, 234, 235, 245, 246, 256, 258, 281, 291, 305, 307, 316, 317, 324, 327, 364, 367, 406, 412, 448, 449, 467, 470, 517, 521, 539, 543, 580, 582, 596, 596], "ζ = 1/2": [38, 38, 40, 40, 61, 61, 68, 68, 70, 70, 73, 73, 92, 92, 97, 97, 103, 103, 112, 112, 122, 122, 125, 125, 131, 131, 139, 139, 145, 145, 152, 152, 165, 165, 171, 171, 179, 179, 196, 196, 228, 228, 235, 235, 247, 247, 257, 257, 285, 285, 307, 307, 315, 315, 327, 327, 364, 364, 411, 411, 449, 449, 468, 468, 519, 519, 540, 540, 583, 583, 593, 593]}}, "density_of_states": {"bin_width_cm-1": 40, "percent_of_modes": [1, 15, 13, 16, 10, 7, 5, 8, 3, 3, 3, 6, 3, 3, 4, 1]}, "mean_frequency_cm-1": 234, "mean_frequency_by_element_cm-1": {"Ba": 80, "Zn": 152, "Si": 392, "S": 244}, "debye_temperature_of_the_mean_frequency_K": 448, "widest_gap_cm-1": 35, "branch_groups": [{"branches": 40, "range_cm-1": [0, 206], "kinetic_energy_percent": {"S": 51, "Ba": 30, "Zn": 12}}, {"branches": 8, "range_cm-1": [226, 263], "kinetic_energy_percent": {"S": 83, "Si": 15}}, {"branches": 8, "range_cm-1": [277, 334], "kinetic_energy_percent": {"S": 80, "Zn": 14}}, {"branches": 2, "range_cm-1": [360, 368], "kinetic_energy_percent": {"S": 80, "Si": 20}}, {"branches": 2, "range_cm-1": [403, 419], "kinetic_energy_percent": {"S": 89, "Si": 10}}, {"branches": 4, "range_cm-1": [444, 477], "kinetic_energy_percent": {"S": 56, "Si": 43}}, {"branches": 4, "range_cm-1": [505, 549], "kinetic_energy_percent": {"Si": 62, "S": 38}}, {"branches": 4, "range_cm-1": [575, 631], "kinetic_energy_percent": {"Si": 66, "S": 33}}], "zero_point_energy_meV_per_atom": 43.5, "vibrational_free_energy_meV_per_atom": {"50 K": 43, "100 K": 39, "200 K": 22, "298 K": -4, "600 K": -126, "1000 K": -345}, "vibrational_entropy_J_per_K_mol_atoms": {"50 K": 3.7, "100 K": 10.5, "200 K": 21.7, "298 K": 29.9, "600 K": 46.1, "1000 K": 58.5}, "isochoric_heat_capacity_J_per_K_mol_atoms": {"50 K": 6.6, "100 K": 13.0, "200 K": 19.2, "298 K": 21.8, "600 K": 24.0, "1000 K": 24.6}, "isochoric_specific_heat_at_298_K_J_per_g_K": 0.421, "mean_on_site_force_constant_N_per_m": {"Ba": 63, "Zn": 120, "Si": 309, "S": 147}, "rms_displacement_along_one_axis_at_298_K_Å": {"Ba": 0.116, "Zn": 0.108, "Si": 0.095, "S": 0.111}, "rms_displacement_along_one_axis_at_0_K_Å": {"Ba": 0.042, "Zn": 0.048, "Si": 0.049, "S": 0.055}, "rms_displacement_by_axis_at_298_K_Å": {"Ba": {"a": 0.116, "b": 0.116, "c": 0.114}, "Zn": {"a": 0.107, "b": 0.111, "c": 0.101}, "Si": {"a": 0.097, "b": 0.095, "c": 0.092}, "S": {"a": 0.115, "b": 0.105, "c": 0.11}}}, "structure": {"cell": {"a": 10.141, "b": 12.705, "c": 10.111, "beta": 112.51}, "sites": [["Ba", "8f", 0.2281, 0.0471, 0.4706], ["Zn", "4e", 0, 0.744, 0.25], ["Si", "8f", 0.1163, 0.2892, 0.1341], ["S", "4e", 0, 0.369, 0.25], ["S", "8f", 0.0241, 0.3694, 0.9356], ["S", "8f", 0.107, 0.1264, 0.1351], ["S", "8f", 0.1795, 0.143, 0.751]], "relaxed_in": "r²SCAN+rVV10", "starting_structure": "a guess, made by putting other elements into another crystal's structure, and relaxing or resizing it with learned potentials"}, "ground_state": {"method": "r²SCAN+rVV10", "program": "dft", "energy_above_hull_meV_per_atom": 12, "magnetic_order": "none"}, "notes_on_the_results": {"notes": ["The zone's boundary is listed only where a wave doubles the cell. The softest mode there has 53% of its kinetic energy on Ba and 32% on S, and moves the atoms mostly along a."]}, "run_times": {"this_property": ["r²SCAN+rVV10 single point, 170 runs: from 15 s (24 atoms, 4×4×4 k-mesh) to 56 s (48 atoms, 32 k-points) on 16 vCPUs (AMD EPYC), summing to 1.7 h.", "r²SCAN DFPT permittivity and Born charges with their ground state (24 atoms, 18 k-points, further k-points of its own for the field's response): 34 s on 16 vCPUs (AMD EPYC).", "phonopy, phonon spectrum and thermal properties from given force constants (24 atoms): 5 s on 4 vCPUs (AMD EPYC).", "phonopy, phonon density of states from given force constants (24 atoms): 3 s on 4 vCPUs (AMD EPYC).", "phonopy, phonon dispersion from given force constants (24 atoms): 3 s on 4 vCPUs (AMD EPYC).", "Together these used 27 vCPU-hours."]}}